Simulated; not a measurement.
{"material": "Cmcm ZrSi₂(010) on I-43d Bi₄Si₃O₁₂(100)", "family": "metals on semiconductors and insulators", "design": {"substrate": "Bi4Si3O12", "film": "ZrSi2", "fit": 1}, "method": "One abrupt interface between two stoichiometric slabs in vacuum, at 0 K, with the film strained to the substrate. Indices are on the axes of each space group's standard setting. Each crystal was relaxed beforehand in r²SCAN+rVV10 in VASP. The learned potential PET-MAD ranked its faces and endings, and with D3 chose the arrangement, and but for magnetic metals and some other magnets set the film's thinning and inner displacements and each slab's far face, which DFT holds as they are. r²SCAN+rVV10 in our DFT code (PAW, 480 eV, dipole correction) relaxed up to 6 Å on each side of the interface, and the same atoms of each slab alone, for up to three pairs of endings. The values are those of the pair with the highest work of separation less the cost of its two cuts, which is the potential's less what the bare slabs gain in DFT. Band edges are those of the unstrained bulk crystals in HSE06, plus any spin–orbit shift, lined up by the atoms' potentials in each slab's middle, and followed to the interface along any field there. The spin–orbit shifts of Bi₄Si₃O₁₂ are HSE06's own, on that build. They're how far the whole zone's edges move, against the mean potential, when the coupling is turned on.", "check_against_measurements": {"summary": "The barriers were compared with published measurements on 249 pairs, whatever face was measured and with a pair's two barriers related by its measured gap, and were 0.45 eV off for electrons and 0.53 for holes (root mean square), with the largest misses on wide gaps. Their differences between two substrates under one metal beat predicting none, though for electrons only narrowly without the gaps of over 5 eV, but those between two metals on one substrate didn't: they were 0.44 eV off against 0.38, though 70% of those measured at 0.2 eV or more had the right sign. The works were compared with those of 62 pairs, mostly from liquid drops on ceramics or glass and then raised by 28% (the median by which the solid metals' calculated surface energies exceed their liquids' measured surface tensions), and were 0.76 J/m² too high on average, most of all on nitrides, SiC and diamond, and their differences were worse than predicting none (1.04 against 0.54 J/m²). The dipole is unchecked. Where two metals' barriers were calculated to differ by 0.65 eV or more, the measured difference was typically a third of that, so a ranking of metals is the calculation's, and may not hold in real contacts. The 25 electron barriers that were calculated at 0.6 eV or less, with 1.5 eV or more for holes, were 0.5 eV too low on average. About a fifth of the library was added after this comparison: most of its magnets, ordered alloys and semimetals, every crystal of over 24 atoms, and those with Pr, Nd or a noble gas. Eleven electron barriers with those metals, seven of them Cr's, were then 0.77 eV off, or 0.43 without Cr on BN, which was 2.2 eV too low. Three more were stopped unfinished.", "properties": {"electron barrier": {"bar": "missed, with an error in a change of substrate of 0.63 eV, against a bar of 0.40 and 1.31 for predicting no change", "least_change_taken_as_resolved": "0.65 eV"}, "hole barrier": {"bar": "missed, with an error in a change of substrate of 0.80 eV, against a bar of 0.40 and 1.71 for predicting no change", "least_change_taken_as_resolved": "0.8 eV"}}, "failed": {"a barrier's change between two metals on one substrate": "an error of 0.44 eV, against a bar of 0.40 and 0.38 for predicting no change", "work of separation": "an error in a change of 1.04 J/m², against a bar of 0.45 and 0.54 for predicting no change"}}, "known_limit": "Against measurements of liquid metals on crystals with a gap, this method's works of separation did worse than predicting no change. They are those of ideal, clean faces, and can be many times the measured ones, above all on diamond, SiC and nitrides.", "warnings": ["Only those faces of Bi₄Si₃O₁₂ that have small cells were tried, so it may have one of lower energy.", "Nothing tests how far the two crystals would react in time, or whether this interface could be grown. Other faces, endings or oxygen contents can give very different values."], "caution": "Some of these results are doubtful; see the notes after them.", "substrate": {"formula": "Bi4Si3O12", "space_group": "I-43d", "lattice_lengths_A": [10.239, 10.239, 10.239], "face": "(100)", "cells_in_the_ending": 1, "outer_planes_before_relaxing": "O, O at 0.6 Å, Si at 1.2 Å, O₃ at 1.7 Å (the cut goes through a plane of Si₂, and leaves it partly filled, with Si)", "on_the_relaxed_bare_face": "each element's outermost atom lies at a depth of 0.0 Å for O, 1.0 Å for Si and 1.4 Å for Bi", "hse06_gap_eV": 4.69, "r2scan_rvv10_gap_without_spin_orbit_coupling_eV": 4.54, "spin_orbit_coupling_included": true, "bare_ionisation_energy_eV": 7.54, "bare_electron_affinity_eV": 2.85}, "film": {"formula": "ZrSi2", "space_group": "Cmcm", "lattice_lengths_A": [3.682, 14.811, 3.664], "face": "(010)", "cells_in_the_ending": 1, "outer_planes_before_relaxing": "Zr, Si at 0.8 Å, Si at 2.3 Å", "on_the_relaxed_bare_face": "each element's outermost atom lies at a depth of 0.0 Å for Si and 0.9 Å for Zr", "note": "The lattice lengths are the unstrained crystal's, and the bare levels the strained film's.", "bare_work_function_eV": 4.47}, "fit": "8 cells of ZrSi₂(010) on 1 of Bi₄Si₃O₁₂(100), with [10-1] along [001], in 104.8 Å² and 248 atoms; the film is strained by −1.2% and −1.7% in the plane and +1.3% along its normal", "values": {"electron_barrier_eV": 2.06, "hole_barrier_eV": 2.63, "work_of_separation_J_per_m2": 2.27, "shortest_distance_across_A": 2.01, "interface_dipole_eV": -0.44}, "standard_errors": {}, "definitions": {"electron_barrier_eV": "The substrate's conduction edge less the Fermi level.", "hole_barrier_eV": "The Fermi level less the substrate's valence edge.", "work_of_separation_J_per_m2": "The energy to part the interface into two relaxed slabs, with the film still strained.", "shortest_distance_across_A": "The shortest distance between an atom of the substrate and one of the film.", "interface_dipole_eV": "How far joining raises the film's levels against the substrate's, from where a common vacuum level puts them."}, "search": ["the learned potential PET-MAD, with D3's dispersion, relaxed 32 placings of 3 pairs of endings, and has a work of separation of 2.44 J/m² for this one", "Bi₄Si₃O₁₂ ends, before relaxing and in one cell of its face, in O, O at 0.6 Å, Si at 1.2 Å, O₃ at 1.7 Å (the cut goes through a plane of Si₂, and leaves it partly filled, with Si)", "ZrSi₂ ends, before relaxing and in one cell of its face, in Zr, Si at 0.8 Å, Si at 2.3 Å"], "other_endings": null, "bonding": "shortest distance across 2.01 Å (Zr–O, the film's atom first); contacts within 1.17 times their covalent radii and 0.7 Å of both atoms' shortest: Zr–O 12.4 per nm² at 2.01–2.39 Å, Si–Bi 1.9 per nm² at 2.92–2.93 Å, Zr–Bi 2.9 per nm² at 3.17–3.42 Å", "structure": {"cell_A": [[10.239, 0.0, 0.0], [0.0, 10.239, 0.0], [0.0, 0.0, 50.4]], "symbols": "O O Si O O O Bi Bi O Si O O Bi Bi O O O O Si Si O O O O Bi Bi O O Si O O Bi Bi O O O O Si Si O O O O Bi Bi O O Si O O Bi Bi O O O O Si Si O O O O Bi Bi O O Si O O Bi Bi O O O O Si Si O O O O Bi Bi O O Si O O Bi Bi O O O O Si Si O O O O Bi Bi O O Si O O Bi Bi O O O O Si Si O O O O Bi Bi O O Si O O Bi Bi O O O O Si Si O O O O Bi Bi O O Si O Bi Bi O O O Si O O Si Si Zr Si Si Zr Si Si Zr Si Si Zr Si Si Zr Si Si Zr Si Si Zr Si Si Zr Si Si Zr Si Si Zr Si Si Zr Si Si Zr Si Si Zr Si Si Zr Si Si Zr Si Si Zr Si Si Zr Si Si Zr Si Si Zr Si Si Zr Si Si Zr Si Si Zr Si Si Zr Si Si Zr Si Si Zr Si Si Zr Si Si Zr Si Si Zr Si Si Zr Si Si Zr Si Si Zr Si Si Zr", "substrate_atoms": 152, "positions_from_the_learned_potential_A": [[3.49, 2.33, 7.51], [5.06, 0.03, 7.55], [4.61, 1.43, 8.21], [4.05, 5.01, 8.65], [1.18, 4.82, 8.77], [3.74, 0.78, 9.52], [1.82, 2.1, 9.02], [3.84, 8.92, 8.77], [5.82, 2.28, 8.96], [2.65, 5.07, 9.45], [5.63, 8.19, 9.41], [9.8, 1.55, 9.41], [9.57, 5.41, 10.14], [5.77, 4.24, 9.76], [7.5, 6.41, 10.09], [8.19, 3.72, 9.77], [2.71, 3.66, 10.4], [2.65, 6.43, 10.32], [9.01, 2.44, 10.44], [6.51, 7.58, 10.62], [1.73, 1.22, 11.2], [3.14, 9.02, 11.03], [7.3, 8.87, 11.31], [8.12, 1.49, 11.43], [9.4, 9.43, 11.51], [5.98, 0.85, 11.45], [10.0, 3.43, 11.42], [5.53, 6.95, 11.79], [2.54, 0.01, 11.91], [5.63, 3.02, 11.89], [9.67, 7.29, 11.95], [1.87, 3.36, 12.42], [3.34, 6.97, 12.25], [3.84, 4.78, 12.68], [1.18, 5.47, 12.55], [1.36, 9.54, 12.84], [3.79, 0.63, 12.78], [0.01, 6.4, 13.19], [5.08, 3.88, 13.18], [8.9, 9.62, 13.56], [6.46, 0.61, 13.56], [9.02, 5.5, 13.79], [6.34, 4.73, 13.79], [6.85, 6.85, 14.01], [8.51, 3.39, 14.01], [0.61, 7.29, 14.4], [4.51, 2.95, 14.4], [7.68, 0.0, 14.46], [0.39, 3.17, 14.52], [4.73, 7.06, 14.52], [4.29, 0.83, 14.91], [0.83, 9.41, 14.91], [2.17, 1.34, 15.12], [2.95, 8.9, 15.12], [7.06, 9.02, 15.35], [8.29, 1.22, 15.35], [3.84, 7.68, 15.74], [1.28, 2.56, 15.74], [7.06, 6.34, 16.12], [8.29, 3.9, 16.12], [2.17, 3.78, 16.35], [2.95, 6.46, 16.35], [4.29, 4.29, 16.57], [0.83, 5.95, 16.57], [4.73, 8.29, 16.96], [0.39, 1.95, 16.96], [7.68, 5.12, 17.02], [0.61, 8.06, 17.08], [4.51, 2.17, 17.08], [6.85, 8.51, 17.47], [8.51, 1.73, 17.47], [9.02, 9.85, 17.68], [6.34, 0.39, 17.68], [6.46, 4.51, 17.91], [8.9, 5.73, 17.91], [5.12, 1.28, 18.3], [10.24, 8.96, 18.3], [3.78, 4.51, 18.68], [1.34, 5.73, 18.68], [3.9, 0.39, 18.91], [1.22, 9.85, 18.91], [1.73, 1.73, 19.13], [3.39, 8.51, 19.13], [5.73, 2.17, 19.52], [9.62, 8.06, 19.52], [2.56, 5.12, 19.58], [5.5, 8.29, 19.64], [9.85, 1.95, 19.64], [9.41, 5.95, 20.03], [5.95, 4.29, 20.03], [7.29, 6.46, 20.24], [8.06, 3.78, 20.24], [1.95, 3.9, 20.47], [3.17, 6.34, 20.47], [8.96, 2.56, 20.86], [6.4, 7.68, 20.86], [1.95, 1.22, 21.24], [3.17, 9.02, 21.24], [7.29, 8.9, 21.47], [8.06, 1.34, 21.47], [9.41, 9.41, 21.69], [5.95, 0.83, 21.69], [9.85, 3.17, 22.08], [5.5, 7.06, 22.08], [2.56, 0.0, 22.14], [5.73, 2.95, 22.2], [9.62, 7.29, 22.2], [1.73, 3.39, 22.59], [3.39, 6.85, 22.59], [3.9, 4.73, 22.8], [1.22, 5.5, 22.8], [1.34, 9.58, 22.98], [3.69, 0.61, 23.14], [0.03, 6.43, 23.38], [5.14, 3.85, 23.42], [8.87, 9.68, 23.85], [6.42, 0.78, 23.81], [9.26, 5.54, 24.32], [6.42, 4.67, 24.04], [6.77, 7.15, 24.67], [8.28, 3.46, 24.48], [0.78, 7.34, 24.51], [4.46, 2.98, 24.62], [7.62, 0.08, 24.7], [0.48, 3.55, 25.69], [4.68, 7.09, 25.08], [4.29, 1.0, 25.14], [0.89, 9.42, 25.16], [2.26, 1.58, 26.06], [2.69, 8.48, 26.17], [6.82, 9.17, 25.53], [8.16, 1.28, 25.66], [3.5, 7.06, 26.21], [1.23, 2.59, 26.8], [7.28, 6.57, 26.64], [7.8, 3.94, 26.47], [1.96, 3.59, 27.92], [2.59, 5.75, 25.89], [4.38, 3.39, 27.88], [0.53, 5.71, 26.23], [4.09, 6.82, 27.75], [0.16, 1.86, 27.8], [7.53, 5.21, 27.41], [0.86, 7.2, 28.53], [5.33, 9.34, 28.01], [7.47, 1.33, 27.92], [9.71, 8.37, 26.46], [6.26, 4.89, 28.46], [8.73, 5.16, 28.56], [10.04, 8.36, 27.99], [0.62, 9.67, 28.55], [8.7, 7.91, 28.8], [0.96, 10.12, 42.89], [8.64, 10.12, 42.89], [9.92, 8.84, 40.7], [9.91, 1.16, 39.93], [0.95, 7.57, 38.37], [0.95, 10.13, 37.54], [2.24, 8.84, 35.39], [9.92, 8.84, 35.39], [8.61, 10.14, 33.26], [0.99, 10.16, 32.48], [9.88, 8.89, 31.14], [2.02, 8.75, 29.97], [6.08, 10.12, 42.89], [3.52, 10.12, 42.89], [4.8, 8.84, 40.7], [4.8, 1.16, 39.93], [6.07, 7.57, 38.37], [6.07, 10.13, 37.54], [7.36, 8.84, 35.39], [4.8, 8.84, 35.39], [3.52, 10.11, 33.22], [6.05, 10.13, 32.3], [4.71, 8.83, 30.75], [7.4, 8.82, 30.15], [8.64, 7.56, 42.89], [6.08, 7.57, 42.89], [7.36, 6.28, 40.7], [7.36, 8.84, 39.93], [8.63, 5.01, 38.37], [8.63, 7.57, 37.54], [9.92, 6.28, 35.39], [7.36, 6.28, 35.39], [6.05, 7.59, 33.26], [8.62, 7.55, 32.54], [7.21, 6.34, 31.07], [9.76, 6.32, 30.06], [0.96, 5.0, 42.89], [8.64, 5.01, 42.89], [9.92, 3.72, 40.7], [9.91, 6.28, 39.93], [0.95, 2.45, 38.37], [0.95, 5.01, 37.54], [2.24, 3.73, 35.39], [9.92, 3.72, 35.39], [8.64, 4.97, 33.24], [0.96, 4.99, 32.37], [9.95, 3.66, 30.86], [2.25, 3.68, 30.0], [3.52, 7.56, 42.89], [0.96, 7.57, 42.89], [2.24, 6.28, 40.7], [2.24, 8.84, 39.93], [3.51, 5.01, 38.37], [3.51, 7.57, 37.54], [4.8, 6.28, 35.39], [2.24, 6.28, 35.39], [0.99, 7.55, 33.24], [3.52, 7.55, 32.34], [2.28, 6.21, 30.83], [4.77, 6.25, 29.52], [6.08, 5.0, 42.89], [3.52, 5.01, 42.89], [4.8, 3.72, 40.7], [4.8, 6.28, 39.93], [6.07, 2.45, 38.37], [6.07, 5.01, 37.54], [7.36, 3.73, 35.39], [4.8, 3.72, 35.39], [3.49, 5.02, 33.24], [6.05, 5.0, 32.56], [4.8, 3.81, 30.94], [7.37, 3.87, 30.08], [8.64, 2.44, 42.89], [6.08, 2.45, 42.89], [7.36, 1.16, 40.7], [7.36, 3.72, 39.93], [8.63, 10.13, 38.37], [8.63, 2.45, 37.54], [9.92, 1.17, 35.39], [7.36, 1.16, 35.39], [6.09, 2.44, 33.24], [8.66, 2.42, 32.39], [7.41, 1.2, 30.85], [10.05, 1.15, 29.62], [3.52, 2.44, 42.89], [0.96, 2.45, 42.89], [2.24, 1.16, 40.7], [2.24, 3.72, 39.93], [3.51, 10.13, 38.37], [3.51, 2.45, 37.54], [4.8, 1.17, 35.39], [2.24, 1.16, 35.39], [0.96, 2.46, 33.23], [3.51, 2.45, 32.38], [2.24, 1.14, 30.84], [4.81, 1.26, 30.18]], "relaxed_positions_A": [[3.49, 2.33, 7.51], [5.06, 0.03, 7.55], [4.61, 1.43, 8.21], [4.05, 5.01, 8.65], [1.18, 4.82, 8.77], [3.74, 0.78, 9.52], [1.82, 2.1, 9.02], [3.84, 8.92, 8.77], [5.82, 2.28, 8.96], [2.65, 5.07, 9.45], [5.63, 8.19, 9.41], [9.8, 1.55, 9.41], [9.57, 5.41, 10.14], [5.77, 4.24, 9.76], [7.5, 6.41, 10.09], [8.19, 3.72, 9.77], [2.71, 3.66, 10.4], [2.65, 6.43, 10.32], [9.01, 2.44, 10.44], [6.51, 7.58, 10.62], [1.73, 1.22, 11.2], [3.14, 9.02, 11.03], [7.3, 8.87, 11.31], [8.12, 1.49, 11.43], [9.4, 9.43, 11.51], [5.98, 0.85, 11.45], [10.0, 3.43, 11.42], [5.53, 6.95, 11.79], [2.54, 0.01, 11.91], [5.63, 3.02, 11.89], [9.67, 7.29, 11.95], [1.87, 3.36, 12.42], [3.34, 6.97, 12.25], [3.84, 4.78, 12.68], [1.18, 5.47, 12.55], [1.36, 9.54, 12.84], [3.79, 0.63, 12.78], [0.01, 6.4, 13.19], [5.08, 3.88, 13.18], [8.9, 9.62, 13.56], [6.46, 0.61, 13.56], [9.02, 5.5, 13.79], [6.34, 4.73, 13.79], [6.85, 6.85, 14.01], [8.51, 3.39, 14.01], [0.61, 7.29, 14.4], [4.51, 2.95, 14.4], [7.68, 0.0, 14.46], [0.39, 3.17, 14.52], [4.73, 7.06, 14.52], [4.29, 0.83, 14.91], [0.83, 9.41, 14.91], [2.17, 1.34, 15.12], [2.95, 8.9, 15.12], [7.06, 9.02, 15.35], [8.29, 1.22, 15.35], [3.84, 7.68, 15.74], [1.28, 2.56, 15.74], [7.06, 6.34, 16.12], [8.29, 3.9, 16.12], [2.17, 3.78, 16.35], [2.95, 6.46, 16.35], [4.29, 4.29, 16.57], [0.83, 5.95, 16.57], [4.73, 8.29, 16.96], [0.39, 1.95, 16.96], [7.68, 5.12, 17.02], [0.61, 8.06, 17.08], [4.51, 2.17, 17.08], [6.85, 8.51, 17.47], [8.51, 1.73, 17.47], [9.02, 9.85, 17.68], [6.34, 0.39, 17.68], [6.46, 4.51, 17.91], [8.9, 5.73, 17.91], [5.12, 1.28, 18.3], [10.24, 8.96, 18.3], [3.78, 4.51, 18.68], [1.34, 5.73, 18.68], [3.9, 0.39, 18.91], [1.22, 9.85, 18.91], [1.73, 1.73, 19.13], [3.39, 8.51, 19.13], [5.73, 2.17, 19.52], [9.62, 8.06, 19.52], [2.56, 5.12, 19.58], [5.5, 8.29, 19.64], [9.85, 1.95, 19.64], [9.41, 5.95, 20.03], [5.95, 4.29, 20.03], [7.29, 6.46, 20.24], [8.06, 3.78, 20.24], [1.95, 3.9, 20.47], [3.17, 6.34, 20.47], [8.96, 2.56, 20.86], [6.4, 7.68, 20.86], [1.95, 1.22, 21.24], [3.17, 9.02, 21.24], [7.29, 8.9, 21.47], [8.06, 1.34, 21.47], [9.41, 9.41, 21.69], [5.95, 0.83, 21.69], [9.85, 3.17, 22.08], [5.5, 7.06, 22.08], [2.56, 0.0, 22.14], [5.73, 2.95, 22.2], [9.62, 7.29, 22.2], [1.73, 3.39, 22.59], [3.39, 6.85, 22.59], [3.9, 4.73, 22.8], [1.22, 5.5, 22.8], [1.34, 9.58, 22.97], [3.69, 0.61, 23.13], [0.04, 6.44, 23.39], [5.14, 3.85, 23.43], [8.88, 9.69, 23.8], [6.43, 0.79, 23.78], [9.26, 5.56, 24.33], [6.41, 4.66, 24.05], [6.78, 7.12, 24.63], [8.3, 3.44, 24.5], [0.82, 7.34, 24.5], [4.42, 2.96, 24.6], [7.63, 0.08, 24.66], [0.44, 3.53, 25.62], [4.69, 7.11, 25.07], [4.24, 1.0, 25.17], [0.9, 9.43, 25.17], [2.21, 1.57, 26.05], [2.72, 8.53, 26.14], [6.86, 9.14, 25.47], [8.2, 1.29, 25.6], [3.53, 7.12, 26.23], [1.16, 2.58, 26.77], [7.27, 6.55, 26.6], [7.75, 3.92, 26.48], [1.88, 3.65, 27.83], [2.62, 5.79, 25.95], [4.24, 3.57, 27.78], [0.56, 5.71, 26.25], [4.13, 6.94, 27.78], [0.1, 1.86, 27.78], [7.5, 5.21, 27.4], [0.85, 7.23, 28.5], [5.47, 9.37, 27.87], [7.4, 1.43, 27.91], [9.71, 8.35, 26.42], [6.22, 4.91, 28.44], [8.7, 5.16, 28.55], [10.0, 8.38, 27.96], [0.6, 9.69, 28.5], [8.67, 7.91, 28.76], [0.95, 10.14, 42.88], [8.62, 10.14, 42.89], [9.9, 8.86, 40.69], [9.9, 1.18, 39.92], [0.94, 7.59, 38.36], [0.94, 10.15, 37.54], [2.22, 8.86, 35.38], [9.9, 8.86, 35.38], [8.59, 10.16, 33.25], [0.97, 10.17, 32.42], [9.89, 8.9, 31.09], [2.02, 8.76, 29.9], [6.07, 10.14, 42.88], [3.5, 10.14, 42.89], [4.78, 8.86, 40.69], [4.78, 1.18, 39.92], [6.06, 7.59, 38.36], [6.06, 10.15, 37.54], [7.34, 8.86, 35.38], [4.78, 8.86, 35.38], [3.51, 10.13, 33.2], [6.03, 10.15, 32.3], [4.73, 8.85, 30.66], [7.41, 8.9, 30.12], [8.63, 7.58, 42.88], [6.06, 7.59, 42.89], [7.34, 6.3, 40.69], [7.34, 8.86, 39.92], [8.62, 5.03, 38.36], [8.62, 7.59, 37.54], [9.9, 6.3, 35.38], [7.34, 6.3, 35.38], [6.03, 7.61, 33.24], [8.6, 7.58, 32.5], [7.21, 6.4, 31.0], [9.76, 6.35, 30.04], [0.95, 5.02, 42.88], [8.62, 5.03, 42.89], [9.9, 3.74, 40.69], [9.9, 6.3, 39.92], [0.94, 2.47, 38.36], [0.94, 5.03, 37.54], [2.22, 3.75, 35.38], [9.9, 3.74, 35.38], [8.63, 5.01, 33.21], [0.95, 5.0, 32.34], [9.94, 3.69, 30.79], [2.26, 3.71, 29.98], [3.51, 7.58, 42.88], [0.94, 7.59, 42.89], [2.22, 6.3, 40.69], [2.22, 8.86, 39.92], [3.5, 5.03, 38.36], [3.5, 7.59, 37.54], [4.78, 6.3, 35.38], [2.22, 6.3, 35.38], [0.97, 7.57, 33.22], [3.52, 7.58, 32.3], [2.25, 6.26, 30.8], [4.76, 6.27, 29.58], [6.07, 5.02, 42.88], [3.5, 5.03, 42.89], [4.78, 3.74, 40.69], [4.78, 6.3, 39.92], [6.06, 2.47, 38.36], [6.06, 5.03, 37.54], [7.34, 3.75, 35.38], [4.78, 3.74, 35.38], [3.49, 5.04, 33.22], [6.04, 5.03, 32.47], [4.79, 3.8, 30.87], [7.36, 3.89, 30.06], [8.63, 2.46, 42.88], [6.06, 2.47, 42.89], [7.34, 1.18, 40.69], [7.34, 3.74, 39.92], [8.62, 10.15, 38.36], [8.62, 2.47, 37.54], [9.9, 1.19, 35.38], [7.34, 1.18, 35.38], [6.07, 2.46, 33.22], [8.65, 2.45, 32.36], [7.38, 1.24, 30.82], [10.01, 1.14, 29.62], [3.51, 2.46, 42.88], [0.94, 2.47, 42.89], [2.22, 1.18, 40.69], [2.22, 3.74, 39.92], [3.5, 10.15, 38.36], [3.5, 2.47, 37.54], [4.78, 1.19, 35.38], [2.22, 1.18, 35.38], [0.95, 2.48, 33.2], [3.5, 2.46, 32.34], [2.24, 1.14, 30.77], [4.8, 1.25, 30.13]], "largest_force_eV_per_A": 0.039}, "notes_on_the_results": {"warnings": ["Bi₄Si₃O₁₂'s bare levels, and so the dipole, are those of its partly filled plane, and may be far from a real surface's. So may the line-up, where the crystals hardly bond.", "The joined cell has rearranged, moving an atom of O in Bi₄Si₃O₁₂ by 2.2 Å, and another search could end elsewhere.", "The crystals have begun to react or mix, and the values include that. These atoms have lost at least half of their shortest bonds to their own crystal, and are bonded to the other: 1 Bi of Bi₄Si₃O₁₂ (from O to Si).", "Alone, the slab of Bi₄Si₃O₁₂ has rearranged, moving an atom of O by 1.7 Å. Its bare levels are that slab's, and the work is measured against it.", "Alone, the slab of ZrSi₂ has rearranged, moving an atom of Si by 1.6 Å. Its bare levels are that slab's, and the work is measured against it.", "The comparison with measurements had no search of the whole zone, and took every spin–orbit shift from r²SCAN, so it doesn't test how the edges of Bi₄Si₃O₁₂ are found here."], "why_null": "Values of other_endings that aren't known to be sound are left out."}, "run_times": ["structure search with the learned potential PET-MAD and D3 (248 atoms): 1,288 s on 16 vCPUs (AMD EPYC).", "r²SCAN+rVV10 potentials and edges of a bulk crystal in our DFT code (38 atoms): 25 s on 16 vCPUs (AMD EPYC).", "HSE06 band edges of a bulk crystal in our DFT code (38 atoms): 42 s on 60 vCPUs (AMD EPYC).", "r²SCAN+rVV10 relaxation of a slab in our DFT code, 7 runs (96 to 248 atoms): 60 to 2,672 s each on 16 vCPUs (Intel Xeon).", "r²SCAN+rVV10 single point of a slab in our DFT code, 3 runs (248 atoms): 294 to 448 s each on 60 vCPUs (AMD EPYC, Intel Xeon).", "r²SCAN+rVV10 single point of a slab in our DFT code, 4 runs (96 to 152 atoms): 76 to 409 s each on 16 vCPUs (AMD EPYC, Intel Xeon).", "HSE06 band edges of Bi₄Si₃O₁₂, at listed points and over the zone, in our DFT code (38 atoms): 83 s on 16 vCPUs (Intel Xeon).", "HSE06 band edges of Bi₄Si₃O₁₂ over the zone, without and with spin–orbit coupling, each started from r²SCAN, in our DFT code (38 atoms): 3,776 s on 16 vCPUs (Intel Xeon)."]}